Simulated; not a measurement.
{"series": "Thermal ALD on Ni₂Al₃(10-11) from Ni(iPr-dad)2", "what_changes": "the co-reactant", "about": "These values are gathered from the members' own records, and the series may have further members that aren't given here. A pair of members is compared in the methods that have both. The methods disagree on it if two put it in opposite orders, each by more than any stated margin, and it's otherwise too close to tell if one is within that margin. Signs are counted likewise. A percentage is null where the mean size is within the margin. Agreement between methods doesn't show that they're right.", "quantities": [{"quantity": "the width of the film's window of self-limited growth up to 400 °C, in K (25 for each temperature in it)", "methods_and_checks": ["Our own mean-field simulations of thermal ALD on one face of the film, every 25 °C from 50 to 650 °C, with rate constants from plane-wave DFT: rev-vdW-DF2's structures and vibrations, and each functional's single points. Doses are 10 Pa of the precursor for 2 s and 100 Pa of each co-reactant for 10 s. optB88-vdW is close kin to rev-vdW-DF2, and RPBE has no dispersion, which can give a molecule a false barrier to landing. The model has only the film's own surface and buries free carbon only where a quantity says so, so it can miss the decomposition that ends a real window. It assumes that by-products never return, so that an uphill cycle can run, that a dose of Si or B limits itself, and that just one layer of a compound film can react in a cycle, and mixes freely. It also assumes that H and a co-reactant's own species don't crowd the precursor's, though in DFT's layers they do. Many windows rest on that, so a note gives rev-vdW-DF2's value with shared crowding where it differs. Each cycle has its own list of steps, whose choice can change a carbon-bearing precursor's growth hundreds of times, and decide whether there is any. A full layer can jam, since a step's products need their whole size in it, which can give a false lack of growth. Growth can be very sensitive to those sizes: making one residue 7% smaller cut one cycle's a hundredfold, and giving fragments that differ only in H their own sizes, in place of one, moved some onsets by over 200 K, in several functionals alike. Growth counts as the film's where it's near its composition, the precursor doesn't go on depositing with its residues, and no one foreign solid stays favoured, with over one atom a nm² of its foreign elements on the face, through all the doses (in unlimited growth, the precursor's) of the last cycle, or of most of the last ones where they swing. One usually is after some dose, so a real film may be impure. Growth doesn't count as self-limited where a longer dose of the precursor, or of a co-reactant with Al or Zn, was found to raise the deposit steeply, to several layers. All four functionals put every checked deposition from a halide, a carbonyl or RuO4 too far uphill, by about half of its enthalpy's mean size, so a lack of growth, or etching, may be false even where they agree. This model missed our pass mark against published processes (70% of each outcome right, and temperatures within 50 K, better than guessing their median and 75% in order). So did an earlier version, whose cases guided its changes. It ran at its own doses, on flat faces, and is fitted to no case, but wasn't built blind to any. Growth counted, self-limited or not, at any temperature that the paper tried, unless one foreign solid stayed favoured. The figures are rev-vdW-DF2's. Its new cases are too few for a pass. Of 6 processes that grew the metal, it grew it in 3, but all of those are just old cases with one more dose. In 6 that grew an oxide or a nitride, it grew no metal, but nothing else either. For 7 precursors, its temperatures of decomposition were a mean 219 K from the published ones (42% of the absolute temperature; +162 K with its sign), or 120 K (23%; +40 K) if their carbon can become graphite, against 85 K for guessing their median. Many of the published ones are only upper bounds, and one is disputed. On the old cases, which are no test of the changes, it grew the metal in 19 of the 24 that did (RPBE in 4, and rev-vdW-DF2 in 2 if every adsorbate crowds every other), and wrongly in 3 of the 11 that didn't. It was off by 78 K (16%; +58 K) in 18 lowest reported temperatures of growth, against 47 K for guessing, and by 267 K (50%; +255 K) in 8 of decomposition, or 126 K (24%; +37 K) with graphite, against 86 K. Temperatures outside 50 to 650 °C count as those ends, and without graphite 9 of the 15 precursors didn't decompose below 650 °C. Most of the processes that grew the metal burn the ligands of Ru, Rh or Ir, and none confirms the model's growth from a chloride, or of a silicide or an aluminide. The model also missed our pass mark on published processes for Co, Cu, Ni, Pt, W and four nitrides, with no silicide or aluminide among them. They were listed beforehand, but the model was then changed after runs on closely related cycles, and a few weren't calculated. In rev-vdW-DF2 it grew the metal in 13 of 15 that did (7 if every adsorbate crowds every other, and 4 in RPBE), though two of those were only a Cu precursor's own decomposition. The count stayed at 13 until more of nitrogen's steps were added, which made it 14, but that came after these results had been seen, so the gain is no test. It grew the metal in just 2 of 12 more that had been set aside as poorer tests. It grew a conducting nitride in 2 of 10 that did, and only from 450 °C. Of 28 that gave an oxide, another nitride or nothing, it wrongly grew the conductor in 11 (4 with that crowding), and nothing in 14. With O₂ or O₃ as the only co-reactant, all 12 processes of Co, Cu, Ni and W really gave oxides, but it gave the metal in 7. It was off by a mean 122 K (23% of the absolute temperature; +89 K with its sign) in 11 lowest reported temperatures of growth, most of all on the nitrides, against 79 K for guessing their median. In 11 temperatures of decomposition, many only bounds and none on Cu or Ni, it was off by 264 K (51%; +264 K), or 135 K (26%; +84 K) with graphite, against 66 K. Those figures count as 650 °C the 2 that didn't grow below that, and the 7 that didn't decompose (1 with graphite)."], "members": [{"member": "Al(C2H5)3", "note": "As the precursor lands, a ligand already lets go of much of its hold on the metal, so its binding includes that, and its first barriers aren't those of the whole molecule. Whether a search finds such a form is partly chance, and can make similar precursors' binding differ by over 2 eV. The precursor's carbon has no sink in the model's main runs, so any that stays shuts the face, and limits the growth by assumption. A lack of deposition by the precursor alone, or a window's upper end, is therefore no sign that it's stable. In the other limit, if its carbon can also become graphite with no barrier, which may be too easy, the precursor alone still stops up to 650 °C in rev-vdW-DF2. Other residues, or fragments that don't reach bare C, can still shut the face, so that is no sign of stability either.", "rev-vdW-DF2": 0.0, "r²SCAN+rVV10": 0.0, "optB88-vdW": 0.0, "RPBE": 0.0}, {"member": "Al(CH3)2Cl and then H2", "note": "As the precursor lands, a ligand already lets go of much of its hold on the metal, so its binding includes that, and its first barriers aren't those of the whole molecule. Whether a search finds such a form is partly chance, and can make similar precursors' binding differ by over 2 eV. The precursor's carbon has no sink in the model's main runs, so any that stays shuts the face, and limits the growth by assumption. A lack of deposition by the precursor alone, or a window's upper end, is therefore no sign that it's stable. In the other limit, if its carbon can also become graphite with no barrier, which may be too easy, the precursor alone still stops up to 650 °C in rev-vdW-DF2. Other residues, or fragments that don't reach bare C, can still shut the face, so that is no sign of stability either. Near or below the simulated amounts of C*, DFT's layers rebuild the face or react, so their saturation is unsure, and a real face may go on reacting.", "rev-vdW-DF2": 0.0, "r²SCAN+rVV10": 0.0, "optB88-vdW": 0.0, "RPBE": 0.0}, {"member": "Al(CH3)3", "note": "As the precursor lands, a ligand already lets go of much of its hold on the metal, so its binding includes that, and its first barriers aren't those of the whole molecule. Whether a search finds such a form is partly chance, and can make similar precursors' binding differ by over 2 eV. The precursor's carbon has no sink in the model's main runs, so any that stays shuts the face, and limits the growth by assumption. A lack of deposition by the precursor alone, or a window's upper end, is therefore no sign that it's stable. In the other limit, if its carbon can also become graphite with no barrier, which may be too easy, the precursor alone still stops up to 650 °C in rev-vdW-DF2. Other residues, or fragments that don't reach bare C, can still shut the face, so that is no sign of stability either. In rev-vdW-DF2 at 100 to 200 °C a dose converts or removes nearly all of the main solid in the one layer within reach, so with a deeper reach it might go on. Near or below the simulated amounts of C*, DFT's layers rebuild the face or react, so their saturation is unsure, and a real face may go on reacting.", "rev-vdW-DF2": 0.0, "r²SCAN+rVV10": 0.0, "optB88-vdW": 0.0, "RPBE": 0.0}, {"member": "Al(CH3)3 and then H2", "note": "As the precursor lands, a ligand already lets go of much of its hold on the metal, so its binding includes that, and its first barriers aren't those of the whole molecule. Whether a search finds such a form is partly chance, and can make similar precursors' binding differ by over 2 eV. The precursor's carbon has no sink in the model's main runs, so any that stays shuts the face, and limits the growth by assumption. A lack of deposition by the precursor alone, or a window's upper end, is therefore no sign that it's stable. In the other limit, if its carbon can also become graphite with no barrier, which may be too easy, the precursor alone still stops up to 650 °C in rev-vdW-DF2. Other residues, or fragments that don't reach bare C, can still shut the face, so that is no sign of stability either. In rev-vdW-DF2 at 100 to 200 °C a dose converts or removes nearly all of the main solid in the one layer within reach, so with a deeper reach it might go on. Near or below the simulated amounts of C*, DFT's layers rebuild the face or react, so their saturation is unsure, and a real face may go on reacting.", "rev-vdW-DF2": 0.0, "r²SCAN+rVV10": 0.0, "optB88-vdW": 0.0, "RPBE": 0.0}, {"member": "Al(CH3CH(CH2)CH3)3", "note": "As the precursor lands, a ligand already lets go of much of its hold on the metal, so its binding includes that, and its first barriers aren't those of the whole molecule. Whether a search finds such a form is partly chance, and can make similar precursors' binding differ by over 2 eV. The precursor's carbon has no sink in the model's main runs, so any that stays shuts the face, and limits the growth by assumption. A lack of deposition by the precursor alone, or a window's upper end, is therefore no sign that it's stable. In the other limit, if its carbon can also become graphite with no barrier, which may be too easy, the precursor alone still stops up to 650 °C in rev-vdW-DF2. Other residues, or fragments that don't reach bare C, can still shut the face, so that is no sign of stability either.", "rev-vdW-DF2": 0.0, "r²SCAN+rVV10": 0.0, "optB88-vdW": 0.0, "RPBE": 0.0}, {"member": "Al(N(CH3)2)3 and then H2", "note": "As the precursor lands, a ligand already lets go of much of its hold on the metal, so its binding includes that, and its first barriers aren't those of the whole molecule. Whether a search finds such a form is partly chance, and can make similar precursors' binding differ by over 2 eV. The precursor's carbon has no sink in the model's main runs, so any that stays shuts the face, and limits the growth by assumption. A lack of deposition by the precursor alone, or a window's upper end, is therefore no sign that it's stable. In the other limit, if its carbon can also become graphite with no barrier, which may be too easy, the precursor alone still stops up to 650 °C in rev-vdW-DF2. Other residues, or fragments that don't reach bare C, can still shut the face, so that is no sign of stability either.", "rev-vdW-DF2": 0.0, "r²SCAN+rVV10": 0.0, "optB88-vdW": 0.0, "RPBE": 0.0}, {"member": "AlCl3 and then H2", "note": "As the precursor lands, a ligand already lets go of much of its hold on the metal, so its binding includes that, and its first barriers aren't those of the whole molecule. Whether a search finds such a form is partly chance, and can make similar precursors' binding differ by over 2 eV. The precursor's carbon has no sink in the model's main runs, so any that stays shuts the face, and limits the growth by assumption. A lack of deposition by the precursor alone, or a window's upper end, is therefore no sign that it's stable. In the other limit, if its carbon can also become graphite with no barrier, which may be too easy, the precursor alone still stops up to 650 °C in rev-vdW-DF2. Other residues, or fragments that don't reach bare C, can still shut the face, so that is no sign of stability either.", "rev-vdW-DF2": 0.0, "r²SCAN+rVV10": 0.0, "optB88-vdW": 0.0, "RPBE": 0.0}, {"member": "AlH(CH3)2", "note": "As the precursor lands, a ligand already lets go of much of its hold on the metal, so its binding includes that, and its first barriers aren't those of the whole molecule. Whether a search finds such a form is partly chance, and can make similar precursors' binding differ by over 2 eV. The precursor's carbon has no sink in the model's main runs, so any that stays shuts the face, and limits the growth by assumption. A lack of deposition by the precursor alone, or a window's upper end, is therefore no sign that it's stable. In the other limit, if its carbon can also become graphite with no barrier, which may be too easy, the precursor alone still stops up to 650 °C in rev-vdW-DF2. Other residues, or fragments that don't reach bare C, can still shut the face, so that is no sign of stability either. In RPBE the equations couldn't be integrated at some temperatures up to 400 °C, which count as giving no growth.", "rev-vdW-DF2": 0.0, "r²SCAN+rVV10": 0.0, "optB88-vdW": 0.0, "RPBE": 0.0}, {"member": "AlH3(N(CH3)3)", "note": "As the precursor lands, a ligand already lets go of much of its hold on the metal, so its binding includes that, and its first barriers aren't those of the whole molecule. Whether a search finds such a form is partly chance, and can make similar precursors' binding differ by over 2 eV. The precursor's carbon has no sink in the model's main runs, so any that stays shuts the face, and limits the growth by assumption. A lack of deposition by the precursor alone, or a window's upper end, is therefore no sign that it's stable. In the other limit, if its carbon can also become graphite with no barrier, which may be too easy, the precursor alone still stops up to 650 °C in rev-vdW-DF2. Other residues, or fragments that don't reach bare C, can still shut the face, so that is no sign of stability either.", "rev-vdW-DF2": 0.0, "r²SCAN+rVV10": 0.0, "optB88-vdW": 0.0, "RPBE": 0.0}, {"member": "AlI3 and then H2", "note": "As the precursor lands, a ligand already lets go of much of its hold on the metal, so its binding includes that, and its first barriers aren't those of the whole molecule. Whether a search finds such a form is partly chance, and can make similar precursors' binding differ by over 2 eV. The precursor's carbon has no sink in the model's main runs, so any that stays shuts the face, and limits the growth by assumption. A lack of deposition by the precursor alone, or a window's upper end, is therefore no sign that it's stable. In the other limit, if its carbon can also become graphite with no barrier, which may be too easy, the precursor alone still stops up to 650 °C in rev-vdW-DF2. Other residues, or fragments that don't reach bare C, can still shut the face, so that is no sign of stability either.", "rev-vdW-DF2": 0.0, "r²SCAN+rVV10": 0.0, "optB88-vdW": 0.0, "RPBE": 0.0}], "agreement": {"margin": 25.0, "all methods but RPBE": {"on_each_member's_sign": {"agree": 0, "disagree": 0, "too_close_to_tell": 10}, "on_each_pair's_order": {"agree": 0, "disagree": 0, "too_close_to_tell": 45}}, "all methods": {"on_each_member's_sign": {"agree": 0, "disagree": 0, "too_close_to_tell": 10}, "on_each_pair's_order": {"agree": 0, "disagree": 0, "too_close_to_tell": 45}}, "r²SCAN+rVV10 against rev-vdW-DF2": {"on_each_member's_sign": {"agree": 0, "disagree": 0, "too_close_to_tell": 10}, "on_each_pair's_order": {"agree": 0, "disagree": 0, "too_close_to_tell": 45}, "mean_difference": 0.0, "mean_absolute_difference_as_percent_of_the_mean_size": null, "mean_absolute_difference_in_changes_between_members_as_percent_of_their_mean_size": null}, "optB88-vdW against rev-vdW-DF2": {"on_each_member's_sign": {"agree": 0, "disagree": 0, "too_close_to_tell": 10}, "on_each_pair's_order": {"agree": 0, "disagree": 0, "too_close_to_tell": 45}, "mean_difference": 0.0, "mean_absolute_difference_as_percent_of_the_mean_size": null, "mean_absolute_difference_in_changes_between_members_as_percent_of_their_mean_size": null}, "RPBE against rev-vdW-DF2": {"on_each_member's_sign": {"agree": 0, "disagree": 0, "too_close_to_tell": 10}, "on_each_pair's_order": {"agree": 0, "disagree": 0, "too_close_to_tell": 45}, "mean_difference": 0.0, "mean_absolute_difference_as_percent_of_the_mean_size": null, "mean_absolute_difference_in_changes_between_members_as_percent_of_their_mean_size": null}}}]}